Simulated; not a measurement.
{"formula": "NdSI", "space_group": "R-3m", "property": "effective masses", "method": {"name": "r²SCAN+rVV10 without spin–orbit coupling or phonons, as the bare bands' conductivity masses, averaged over each edge's carriers at 300 K", "program": "Our DFT code and BoltzTraP2 26.3.1", "known_error": "We have no test with 4f electrons in the core, and in our tests against HSE06 with spin–orbit coupling, r²SCAN's mean masses were 8% off for the electrons of 12 semiconductors and 13% off for the holes of nine, which were mostly too light."}, "notes": ["A carrier's mass is the harmonic mean over directions.", "The distance to the next band is the least at one k-point, among the states within 0.1 eV of the edge.", "Spin–orbit coupling on its heavy atoms can change the masses markedly.", "Real 4f levels, which are left out, can lie within the gap, and then take the place of a band edge.", "Coordinates of k are in the reciprocal axes of the conventional cell.", "The remaining notes are on the crystal's structure and ground state.", "Nd is calculated as trivalent, with its 4f electrons held in the core, so their moment and levels are left out. Its PAW file is pslibrary's, regenerated with an added f projector that was set by agreement with VASP.", "The gap in r²SCAN+rVV10 is usually too narrow, but the 4f levels that are left out, above all Pr's and Tb's, can really lie inside a wide gap, and make the real one narrower still.", "With spin–orbit coupling a gap in r²SCAN+rVV10 is usually too narrow, so it needn't be nearer the real one than the gap without.", "The ground state's values with spin–orbit coupling are our DFT code's without it, plus the changes that VASP finds in r²SCAN, since our DFT code can't add it with our PAW files that hold 4f electrons in the core."], "caution": "The crystal's structure or ground state is in some doubt; see the notes after the results.", "values": {"electron_mass_mₑ": 1.3, "electron_masses_by_direction_mₑ": {"in the ab plane": 0.93, "along c": 11}, "electron_density_of_states_mass_mₑ": 3.7, "effective_density_of_conduction_states_at_300_K_per_cm3": 1.8e+20, "conduction_bottom_at": "near k = (0.33, 0.33, 0)", "distance_to_the_next_conduction_band_eV": 0.65, "hole_mass_mₑ": 0.92, "hole_masses_by_direction_mₑ": {"in the ab plane": 1.2, "along c": 0.61}, "hole_density_of_states_mass_mₑ": 0.91, "effective_density_of_valence_states_at_300_K_per_cm3": 2.2e+19, "valence_top_at": "Γ", "distance_to_the_next_valence_band_eV": 0.52}, "structure": {"cell": {"a": 4.624, "c": 32.799}, "sites": [["Nd", "6c", 0, 0, 0.1115], ["S", "6c", 0, 0, 0.1985], ["I", "6c", 0, 0, 0.3837]], "relaxed_in": "r²SCAN+rVV10", "starting_structure": "a guess, made by putting other elements into another crystal's structure, and relaxing or resizing it with learned potentials"}, "ground_state": {"method": "r²SCAN+rVV10", "program": "our DFT code", "energy_above_hull_meV_per_atom": 0, "magnetic_order_without_4f_moments": "none"}, "notes_on_the_results": {"notes": ["The remaining notes are on the crystal's structure and ground state.", "The ground state's band edges weren't searched for again with spin–orbit coupling, so its gap with that may be too wide."]}, "run_times": {"this_property": ["Our DFT code, r²SCAN+rVV10 single point with band energies, 2 runs (6 atoms, 50 k-points): 4 s (bands at 1 k-point) and 11 s (bands at 42 k-points) on 4 vCPUs (Intel Xeon).", "Our DFT code, r²SCAN+rVV10 single point with band energies, 4 runs (6 atoms, 50 k-points): from 6 s (bands at 245 k-points) to 10 s (bands at 191 k-points) on 16 vCPUs (Intel Xeon), summing to 32 s.", "BoltzTraP2, band interpolation and Boltzmann transport (6 atoms, 4 bands, 438 irreducible k-points): 7 s on 4 vCPUs (AMD EPYC).", "Together these used 10 vCPU-minutes."]}}